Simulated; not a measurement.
{"subject": "Segregation of Zr to the Σ11 (113)[1-10] symmetric tilt boundary of Cu (fcc)", "series": ["Guests at the Σ11 (113)[1-10] symmetric tilt boundary of Cu (fcc), in which the guest changes", "Zr at the grain boundaries of Cu (fcc), in which the boundary changes", "Zr at the Σ11 (113)[1-10] symmetric tilt boundary of fcc metals, in which the host changes"], "method": "Plane-wave PAW r²SCAN, at a cutoff of 450 eV, with no spin–orbit coupling, zero-point energy or entropy. The periodic cell has 176 sites and one guest for every 0.85 nm² of the boundary, 9.8 Å from its images. Its size is fixed, and its second boundary, whose atoms are held, is 12.0 Å away. The learned potential PET-MAD proposed forms at the boundary from 19 starts. r²SCAN relaxed 4 of those forms, mostly the likeliest to be lowest. The perfect crystal, in a cell of 108 sites, was searched likewise. The starts had the guest both on sites and in holes, and an atom that it replaces goes to the perfect crystal. A guest beside a vacancy wasn't tried, and a large one may lie lower there. Relaxations ran to 0.015 eV/Å, looser than the program's default, on 4 k-points with a Gaussian smearing of 0.25 eV. Each energy is a single point on 30 k-points, at a smearing of 0.15 eV, with a search for lower electronic states, extrapolated to no smearing. In those the program solves a few k-points and interpolates to the rest, which isn't its default, and the search's trials take a coarser mesh. The other cells' meshes are about as dense. The other methods are such single points on r²SCAN's lowest structures, scaled to their own volume of Cu: PBEsol (360 eV, lengths × 0.9964) and RPBE (360 eV, lengths × 1.0269). Neighbours are an element's atoms up to 1.25 times as far as its nearest. A segregation energy is a form's energy less that of the guest's lowest form in the perfect crystal, so a negative one means that the boundary binds it. Whether the guest would dissolve or precipitate isn't tested.", "known_errors": "In our tests on 14 cases in metals, twice the area moved the lowest segregation energy by 0.04 eV on average (6% of the mean size, and at most 0.20 eV), and the change in the work of separation by 0.05 eV on average (5% of the mean size, and at most 0.39 eV). Harder searches on other potentials found a form over 0.05 eV lower, in the bulk or at the boundary, in none of 40 random cases, and on the faces in 1 of 40.", "lab_check": "This sort missed its lab check, of segregation energies in metals. Differences between guests' enthalpies in one metal were off by 0.43 eV, or 139% of their measured size. The median of three of our higher-energy boundaries stood for a polycrystal. Ours is the lowest site's energy at 0 K, while a measurement is made hot, and averages over many sites.", "clean_boundary": {"method": "r²SCAN", "crystal": "fcc", "sigma": 11, "disorientation_deg": 50.48, "energy_J_m2": 0.348, "excess_volume_A": 0.14, "work_of_separation_J_m2": 3.36, "roomiest_hole_radius_A": 1.92, "roomiest_hole_radius_in_the_bulk_A": 1.79, "repeat_in_coincidence_cells": 1, "found_by": "A search of 2,376 trials on interatomic potentials, ranked by the learned PET-MAD, varied the grains' slide, the boundary's number of atoms and its repeat, at the crystal's composition. r²SCAN relaxed the lowest candidates, and this is the lowest of those that ended soundly, or the simplest that ties with it."}, "in_the_perfect_crystal": [{"form": "in place of Cu", "r²SCAN": {"site_without_the_guest": {"neighbours": "12 Cu at a mean 2.53 Å", "Voronoi_volume_A3": 11.4}, "guest_to_neighbours_A": {"Cu": [2.63, 2.63, 2.63, 2.63, 2.63, 2.63, 2.63, 2.63, 2.63, 2.63, 2.63, 2.63]}, "guest_Voronoi_volume_A3": 12.9, "largest_move_of_the_host_A": 0.11, "guest_Bader_charge_e": 1.51}}], "at_the_boundary": [{"form": "in place of Cu, on the plane (the roomiest site)", "such_places_per_nm2": 9.43, "r²SCAN": {"site_without_the_guest": {"neighbours": "12 Cu at a mean 2.57 Å", "Voronoi_volume_A3": 12.1}, "guest_to_neighbours_A": {"Cu": [2.62, 2.62, 2.63, 2.63, 2.66, 2.66, 2.66, 2.66, 2.74, 2.74, 2.74, 2.75]}, "guest_Voronoi_volume_A3": 13.7, "largest_move_of_the_host_A": 0.16, "guest_Bader_charge_e": 1.55, "segregation_energy_eV": -0.45}}, {"form": "in place of Cu, 1.2 Å from the plane", "such_places_per_nm2": 18.87, "r²SCAN": {"site_without_the_guest": {"neighbours": "11 Cu at a mean 2.52 Å", "Voronoi_volume_A3": 11.8}, "guest_to_neighbours_A": {"Cu": [2.49, 2.64, 2.65, 2.65, 2.65, 2.65, 2.66, 2.69, 2.69, 2.7, 2.7]}, "guest_Voronoi_volume_A3": 13.7, "largest_move_of_the_host_A": 0.26, "guest_Bader_charge_e": 1.54, "segregation_energy_eV": -0.29}}, {"form": "in place of Cu, 2.2 Å from the plane", "such_places_per_nm2": 18.87, "r²SCAN": {"site_without_the_guest": {"neighbours": "12 Cu at a mean 2.53 Å", "Voronoi_volume_A3": 11.5}, "guest_to_neighbours_A": {"Cu": [2.61, 2.62, 2.62, 2.64, 2.64, 2.65, 2.65, 2.65, 2.66, 2.66, 2.66, 2.67]}, "guest_Voronoi_volume_A3": 13.1, "largest_move_of_the_host_A": 0.15, "guest_Bader_charge_e": 1.5, "segregation_energy_eV": -0.13}}, {"form": "in place of Cu, 3.3 Å from the plane (the tightest site)", "such_places_per_nm2": 18.87, "r²SCAN": {"site_without_the_guest": {"neighbours": "12 Cu at a mean 2.52 Å", "Voronoi_volume_A3": 11.4}, "guest_to_neighbours_A": {"Cu": [2.62, 2.62, 2.62, 2.62, 2.63, 2.64, 2.64, 2.64, 2.65, 2.65, 2.65, 2.65]}, "guest_Voronoi_volume_A3": 12.9, "largest_move_of_the_host_A": 0.17, "guest_Bader_charge_e": 1.51, "segregation_energy_eV": -0.01}}], "lowest_form": {"segregation_energy_eV": {"r²SCAN": -0.45, "PBEsol": -0.45, "RPBE": -0.36}, "agreement": "The methods agree on the sign. In r²SCAN, PBEsol and RPBE the boundary binds the guest. They span 0.09 eV, or 20% of the largest."}, "cohesion": {"method": "The cell is parted at the weakest cut that was found for the clean boundary (others may be as weak) by 13 Å of vacuum, with a dipole correction, and relaxed. The change in the work of separation is the guest's energy on the faces less that in its lowest form at the boundary (Rice and Wang's measure), so a positive one strengthens it and a negative one embrittles it. This is ideal brittle parting, with no plasticity, and it matters only as far as the guest gathers there. r²SCAN relaxed 3 of the potential's forms on the faces.", "lab_check": "This sort passed its lab check, of the sign of a guest's effect on cohesion in metals. Most of those measurements are loose, and the size of the change is unchecked.", "with_the_guest_in_its_lowest_form_on_or_just_under_either_face": {"form": "in place of Cu, 0.5 Å beneath the outermost plane of a face, though open to the vacuum", "r²SCAN": {"site_without_the_guest": {"neighbours": "10 Cu at a mean 2.52 Å", "Voronoi_volume_A3": 14.7}, "guest_off_that_site_A": 0.43, "guest_to_neighbours_A": {"Cu": [2.6, 2.64, 2.64, 2.64, 2.64, 2.71, 2.71, 2.86, 2.89, 2.89]}, "largest_move_of_the_host_A": 0.38, "guest_Bader_charge_e": 1.54, "change_in_work_function_eV": 0.02, "segregation_energy_eV": -0.55}, "change_in_work_of_separation_eV_per_guest": {"r²SCAN": -0.1, "PBEsol": -0.05, "RPBE": 0.1}, "at_this_coverage": {"r²SCAN": {"J_m2": -0.02, "percent_of_the_clean_work": -0.6}}, "agreement": "The methods disagree on the sign. In r²SCAN it lowers the work of separation of the boundary. In RPBE it raises the work of separation of the boundary. In PBEsol the value is within 0.05 eV of zero. They span 0.20 eV, or 200% of the largest."}, "with_the_guest_left_where_that_cut_finds_it": {"form": "in place of Cu, 0.3 Å beyond the outermost plane of a face", "r²SCAN": {"site_without_the_guest": {"neighbours": "7 Cu at a mean 2.48 Å"}, "guest_off_that_site_A": 0.37, "guest_to_neighbours_A": {"Cu": [2.57, 2.65, 2.65, 2.7, 2.7, 2.72, 2.72]}, "largest_move_of_the_host_A": 0.14, "guest_Bader_charge_e": 1.41, "change_in_work_function_eV": -0.46, "segregation_energy_eV": -0.2}, "change_in_work_of_separation_eV_per_guest": {"r²SCAN": 0.25, "PBEsol": 0.29, "RPBE": 0.59}, "at_this_coverage": {"r²SCAN": {"J_m2": 0.05, "percent_of_the_clean_work": 1.4}}, "agreement": "The methods agree on the sign. In r²SCAN, PBEsol and RPBE it raises the work of this parting, which isn't the easiest. They span 0.34 eV, or 58% of the largest."}}, "structure": {"about": "The lowest form at the boundary, relaxed in r²SCAN, in Å, from the guest outwards. The boundary is normal to z.", "cell": [[5.057, -8.386, 0.0], [5.057, 8.386, 0.0], [0.0, 0.0, 24.006]], "atoms": "Zr 0.00 0.00 0.00; Cu 0.00 -2.29 1.26; Cu 0.00 -2.29 -1.26; Cu -2.62 0.17 0.00; Cu 2.63 0.17 0.00; Cu 1.29 -0.25 -2.31; Cu 1.30 -0.25 2.31; Cu -1.30 -0.24 2.31; Cu -1.31 -0.24 -2.31; Cu 1.30 2.09 -1.22; Cu 1.30 2.08 1.21; Cu -1.30 2.09 1.21; Cu -1.31 2.09 -1.21; Cu 2.50 -2.12 -1.19; Cu -2.50 -2.12 1.19; Cu 2.51 -2.12 1.19; Cu -2.51 -2.12 -1.19; Cu 0.00 1.67 3.32; Cu -0.01 1.67 -3.32; Cu 1.27 -4.10 0.00; Cu -1.27 -4.10 0.00; Cu 1.26 -2.52 -3.38; Cu 1.26 -2.52 3.38; Cu -1.27 -2.52 3.38; Cu -1.27 -2.52 -3.38; Cu 3.80 -0.23 -2.23; Cu 3.80 -0.23 2.23; Cu -3.80 -0.23 2.23; Cu -3.81 -0.23 -2.23; Cu -0.01 -0.61 4.42; Cu -0.01 -0.61 -4.42; Cu 3.80 2.05 -1.21; Cu -3.81 2.05 1.21; Cu 3.81 2.05 1.21; Cu -3.81 2.05 -1.21; Cu 1.27 4.34 0.00; Cu 2.53 1.68 -3.35; Cu -1.27 4.34 0.00; Cu 2.54 1.68 3.35; Cu -2.54 1.68 3.35; Cu -2.55 1.68 -3.35; Cu 0.00 3.98 2.21; Cu -0.01 3.98 -2.21; Cu 0.00 -4.49 2.27; Cu -0.01 -4.49 -2.27; Cu 2.55 -0.62 4.43; Cu 2.54 -0.62 -4.43; Cu -2.56 -0.62 4.43; Cu -2.56 -0.61 -4.43; Cu 2.54 4.00 -2.22; Cu 2.55 4.00 2.22; Cu -2.55 4.00 2.22; Cu -2.55 4.00 -2.22; Cu 1.25 1.29 -5.48; Cu 1.26 1.29 5.48; Cu -1.27 1.29 5.48; Cu -1.28 1.29 -5.48; Cu 1.25 3.59 -4.38; Cu 1.26 3.59 4.38; Cu -1.27 3.58 4.38; Cu -1.27 3.59 -4.38; Cu -0.01 -2.91 5.50; Cu -0.01 -2.91 -5.51; Cu -0.01 6.24 -1.20; Cu 0.00 6.24 1.20; Cu 1.26 -4.81 4.41; Cu 1.26 -4.81 -4.41; Cu -1.27 -4.81 4.41; Cu -1.28 -4.81 -4.41; Cu 2.52 -2.91 -5.50; Cu 2.53 -2.91 5.50; Cu -2.55 -2.91 -5.50; Cu -2.54 -2.91 5.50; Cu 1.25 -1.00 6.55; Cu 1.25 -1.00 -6.55; Cu -1.28 -1.00 6.55; Cu -1.28 -1.00 -6.55; Cu 3.78 1.29 -5.50; Cu 3.79 1.29 5.50; Cu -3.80 1.29 5.50; Cu -3.81 1.29 -5.50; Cu 1.26 5.87 -3.33; Cu 1.26 5.87 3.33; Cu -1.27 5.87 3.33; Cu -1.27 5.87 -3.34; Cu -0.01 3.19 6.54; Cu -0.02 3.19 -6.54; Cu 0.00 -6.73 3.36; Cu -0.01 -6.74 -3.36; Cu 3.79 -1.00 -6.56; Cu 3.79 -1.00 6.56; Cu -3.81 -1.00 6.56; Cu -3.82 -1.00 -6.56; Cu -0.02 0.90 7.64; Cu -0.02 0.90 -7.64; Cu 2.51 3.19 -6.54; Cu 2.51 3.19 6.54; Cu -2.54 3.19 6.55; Cu -2.54 3.19 -6.55; Cu -0.01 5.48 5.49; Cu -0.01 5.48 -5.49; Cu 2.51 0.90 -7.64; Cu 2.51 0.90 7.64; Cu -2.54 0.90 7.64; Cu -2.54 0.90 -7.64; Cu 0.00 -8.27 0.00; Cu -0.01 -5.19 6.55; Cu -0.02 -5.19 -6.55; Cu 1.25 -3.30 7.65; Cu 1.25 -3.30 -7.65; Cu -1.28 -3.30 -7.65; Cu -1.28 -3.30 7.65; Cu -0.02 -1.38 8.69; Cu -0.02 -1.38 -8.69; Cu -0.01 7.76 -4.40; Cu -0.01 7.77 4.40; Cu 2.51 -1.39 -8.69; Cu 2.51 -1.39 8.68; Cu -2.55 -1.39 8.68; Cu -2.55 -1.39 -8.68; Cu 1.24 2.81 8.68; Cu 1.24 2.81 -8.68; Cu -1.28 2.81 8.68; Cu -1.28 2.81 -8.68; Cu 1.24 5.09 -7.64; Cu 1.25 5.09 7.64; Cu -1.28 5.09 7.64; Cu -1.28 5.09 -7.64; Cu 1.24 0.52 9.80; Cu 1.24 0.52 -9.81; Cu -1.29 0.52 9.81; Cu -1.29 0.51 -9.81; Cu 1.25 -5.58 8.69; Cu 1.25 -5.58 -8.69; Cu -1.29 -5.58 8.69; Cu -1.29 -5.58 -8.69; Cu -0.02 -3.68 9.81; Cu -0.02 -3.68 -9.81; Cu 3.77 0.51 9.81; Cu 3.77 0.51 -9.81; Cu -3.81 0.51 9.81; Cu -3.81 0.51 -9.81; Cu -0.02 -7.49 7.65; Cu -0.02 -7.49 -7.65; Cu 2.51 -3.68 9.81; Cu 2.51 -3.68 -9.81; Cu -2.55 -3.68 9.81; Cu -2.55 -3.68 -9.81; Cu -0.02 4.71 -9.81; Cu -0.02 4.71 9.81; Cu 1.24 -1.76 10.81; Cu 1.24 -1.76 -10.81; Cu -1.29 -1.76 10.81; Cu -1.29 -1.76 -10.81; Cu -0.02 2.43 10.81; Cu -0.02 2.43 -10.81; Cu -0.02 7.00 8.70; Cu -0.02 7.00 -8.70; Cu 2.50 2.43 10.81; Cu 2.50 2.43 -10.81; Cu -2.55 2.43 10.81; Cu -2.55 2.43 -10.81; Cu 3.77 -1.76 10.81; Cu 3.77 -1.76 -10.81; Cu -3.82 -1.76 10.81; Cu -3.82 -1.76 -10.81; Cu -0.02 0.16 12.00; Cu 2.50 0.16 12.00; Cu -2.55 0.16 12.00; Cu -0.02 -5.96 10.81; Cu -0.02 -5.96 -10.81; Cu 1.24 -4.04 12.00; Cu -1.29 -4.04 12.00; Cu 1.24 4.35 12.00; Cu -1.29 4.35 12.00; Cu -0.02 -8.23 12.00"}, "run_times": ["relaxations with the learned potential PET-MAD, which propose the guest's sites, 3 runs (108 to 176 atoms): 88 to 337 s each on 16 vCPUs (AMD EPYC).", "r²SCAN relaxation, 5 runs (108 to 176 atoms): 95 to 267 s each on 8 vCPUs (AMD EPYC).", "r²SCAN single point, with a search for lower electronic states, in the DFT code, 7 runs (108 to 176 atoms): 354 to 1,396 s each on 16 vCPUs (AMD EPYC, Intel Xeon).", "PBEsol stresses of the perfect crystal, for its lattice, in the DFT code (1 atoms): 4 s on 16 vCPUs (AMD EPYC).", "PBEsol single point, with a search for lower electronic states, in the DFT code, 2 runs (108 atoms): 319 to 585 s each on 8 vCPUs (AMD EPYC).", "RPBE stresses of the perfect crystal, for its lattice, in the DFT code (1 atoms): 5 s on 16 vCPUs (AMD EPYC).", "RPBE single point, with a search for lower electronic states, in the DFT code, 2 runs (108 atoms): 466 to 680 s each on 8 vCPUs (AMD EPYC, Intel Xeon).", "r²SCAN relaxation, 6 runs (176 atoms): 105 to 172 s each on 16 vCPUs (AMD EPYC, Intel Xeon).", "PBEsol single point, with a search for lower electronic states, in the DFT code, 4 runs (176 atoms): 25 to 36 s each on one H200.", "PBEsol single point, with a search for lower electronic states, in the DFT code (176 atoms): 531 s on 16 vCPUs (AMD EPYC).", "RPBE single point, with a search for lower electronic states, in the DFT code, 4 runs (176 atoms): 26 to 36 s each on one H200.", "RPBE single point, with a search for lower electronic states, in the DFT code (176 atoms): 399 s on 16 vCPUs (AMD EPYC).", "r²SCAN relaxation, 4 runs (176 atoms): 11 to 16 s each on one H200.", "r²SCAN single point, with a search for lower electronic states, in the DFT code (176 atoms): 83 s on one H100.", "r²SCAN single point, with a search for lower electronic states, in the DFT code, 2 runs (176 atoms): 92 to 97 s each on one H200."]}